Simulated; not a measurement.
{"property": "nucleation of a metal on a surface: a small cluster, flat against heaped", "metal": "Bi", "atoms": 5, "substrate": "monolayer 1T-SnS₂", "series": ["Bi clusters on monolayer 1T-SnS₂, by the number of atoms", "Clusters of 5 atoms on monolayer 1T-SnS₂, by the metal", "Clusters of 5 Bi atoms, by the substrate"], "slab": "It's one free-standing layer. Its cell has 48 atoms.", "method": "Plane-wave PAW DFT, with a dipole correction, a 2×2 k-mesh and 0.03 eV of Gaussian smearing, from which the energies are extrapolated to none. r²SCAN+rVV10 (cutoff 450 eV) chose the structures. PBEsol (420 eV) and rev-vdW-DF2 (420 eV) relaxed those again wherever they give a value, with no wider search. Each of these has its own lattice constant. In the DFT code each final energy had a search for lower electronic states with collinear spins, which doesn't try every magnetic order. There is no spin–orbit, zero-point or thermal term, and no vibrations were calculated. The free atom is in each method's lowest state, which needn't be the real atom's.", "search": "The learned potentials PET-MAD-S v1.6.0 and PET-OMat-S v1.0.0 (with D3) and a third one relaxed 582 random, grown and altered starts, some of them as deep as the lone adatom, and any that split or came within 4.3 Å of its periodic image was dropped. r²SCAN+rVV10 at 450 eV on a 1×1 k-mesh shifted off Γ began to relax 20 of their low structures, and went on with 6, of which 4 had the full settings. A potential also chose some of the relaxations' steps, but every structure here ends on DFT's own forces (at most 0.06 eV/Å, or 0.08 in the other relaxed methods). The lone adatom was relaxed from a structure that another search had found.", "definitions": "A cluster is heaped if an atom sits on top of others, or stands over 1.2 Å above one and clearly further from the slab, so an upright one counts. Any other is called flat, and can be tilted, puckered or even three-dimensional. Either may be a saddle. One under which a bond of the slab has parted counts apart, as reacted. Reactions, alloying and defects weren't searched for. But for their difference, the energies are of the lower of flat and heaped, and a positive binding is a gain.", "known_errors": "This method missed our own marks against measurements. In r²SCAN+rVV10, dimers' binding on metals had a median error of 47% (0.09 eV; always guessing the measured median gives 34%), too strong in 6 of 14, with the right sign in 10 of 11 changes over 0.1 eV. Lone atoms' binding, nearly all on metals, had a median error of 26% (0.53 eV; always guessing the measured median gives 15%), too strong in 21 of 26, with the right sign in 48 of 62 changes over 0.1 eV. Whether the flat cluster of six is the lower gave the observed wetting in 50 of 59 pairs, and wrongly said 'wets' in 9 and 'does not wet' in 0, while guessing that metals alone are wetted gets 50. No nitride, silica or passivated face was among these. A search of twice the effort from another seed, on 25 random pairs of this sort, ended over 0.1 eV lower for 8 of 129 structures and as much higher for 1 (by at most 1.2 eV, or 11% of that one's binding against free atoms). It found 6 forms that the first hadn't, and missed 3. With a denser mesh (and a metal one layer thicker) or a wider sheet, the binding per atom of 12 clusters of four against free atoms moved by at most 0.09 eV (2%). Heaped less flat moved by at most 0.11 eV (10% of its mean size), but for one case whose new search missed the lowest heap, by 2.0 eV.", "doubts": ["Some of these results are doubtful; see the notes after them."], "energies_eV": {"heaped less flat, for the whole cluster (positive if flat is lower)": {"r²SCAN+rVV10": -1.58, "PBEsol": -1.52, "rev-vdW-DF2": -1.38}, "binding per atom, against lone adatoms": {"r²SCAN+rVV10": 1.27, "PBEsol": 0.86}, "binding of the last atom, against a lone adatom": {"r²SCAN+rVV10": 1.34, "PBEsol": 1.06}, "binding per atom, against free atoms": {"r²SCAN+rVV10": 2.13, "PBEsol": 2.53, "rev-vdW-DF2": 2.46}, "binding against two clusters, of 3 and 2 atoms": {"r²SCAN+rVV10": 2.45, "PBEsol": 2.05, "rev-vdW-DF2": 1.76}}, "agreement_on_the_sign": {"heaped less flat, for the whole cluster (positive if flat is lower)": "all 3 methods agree", "binding per atom, against lone adatoms": "all 2 methods agree"}, "structures_in_r²SCAN+rVV10": {"surface_cell_ang": [[14.62, 0.0], [7.31, 12.66]], "flat": {"shape": "planar", "raised_atoms": 0, "distances_between_neighbours_ang": [2.84, 2.86, 2.87, 2.9, 2.95], "each_atom's_nearest_in_the_slab_ang": ["S 3.32", "S 3.60", "S 3.51", "S 3.40", "S 3.66"], "heights_over_the_clean_slab's_highest_atom_but_H_ang": [3.02, 3.09, 3.11, 3.19, 3.44], "largest_move_of_a_slab_atom_but_H_ang": 0.05, "bader_charge_e": 0.5, "atoms'_Hirshfeld_moments_muB": [0.2, 0.5, -0.3, -0.1, 0.5], "moment_of_the_cell_muB": 1.0, "highest_filled_and_lowest_empty_level_on_the_mesh_from_the_vacuum_eV": [-5.05, -4.83], "binding_within_the_cluster_lifted_off_and_frozen_eV": 8.02, "binding_of_that_frozen_cluster_to_the_slab_eV": 1.03, "distance_to_its_periodic_image_ang": 9.9, "atoms_from_its_middle_ang": ["Bi 0.59 2.38 -0.15", "Bi -2.11 1.21 -0.08", "Bi -1.87 -1.65 -0.06", "Bi 2.46 0.25 0.02", "Bi 0.93 -2.20 0.27"], "nearest_slab_atoms_ang": ["S 1.78 3.10 -3.17", "S 3.60 -0.06 -3.17", "S -1.91 -3.28 -3.16", "S -1.91 3.08 -3.15", "S 1.74 -3.26 -3.14", "S -3.76 -0.08 -3.16"]}, "heaped": {"shape": "three-dimensional", "raised_atoms": 1, "distances_between_neighbours_ang": [2.95, 2.97, 2.97, 2.98, 3.07, 3.07, 3.19, 3.2], "each_atom's_nearest_in_the_slab_ang": ["S 3.67", "S 3.17", "S 5.50", "S 3.67", "S 3.19"], "heights_over_the_clean_slab's_highest_atom_but_H_ang": [3.11, 2.94, 5.35, 3.1, 2.95], "largest_move_of_a_slab_atom_but_H_ang": 0.13, "bader_charge_e": 0.86, "atoms'_Hirshfeld_moments_muB": [0.0, 0.0, 0.0, 0.0, 0.0], "moment_of_the_cell_muB": 0.0, "work_function_eV": 4.05, "binding_within_the_cluster_lifted_off_and_frozen_eV": 8.78, "binding_of_that_frozen_cluster_to_the_slab_eV": 1.85, "distance_to_its_periodic_image_ang": 10.6, "atoms_from_its_middle_ang": ["Bi 2.04 0.53 -0.38", "Bi -2.03 -0.52 -0.55", "Bi 0.00 0.00 1.86", "Bi 0.52 -2.03 -0.39", "Bi -0.53 2.02 -0.54"], "nearest_slab_atoms_ang": ["S -3.14 -0.29 -3.51", "S -1.31 2.86 -3.51"]}}, "lone_adatom": {"binding_against_the_free_atom_eV": {"r²SCAN+rVV10": 0.85, "PBEsol": 1.67}, "in_r²SCAN+rVV10": {"each_atom's_nearest_in_the_slab_ang": ["S 2.67, S 2.67, S 2.67, Sn 2.86"], "heights_over_the_clean_slab's_highest_atom_but_H_ang": [0.85], "largest_move_of_a_slab_atom_but_H_ang": 0.56, "bader_charge_e": 1.01, "atoms'_Hirshfeld_moments_muB": [0.0], "moment_of_the_cell_muB": 0.0, "work_function_eV": 4.75}}, "free_atom's_unpaired_electrons": {"r²SCAN+rVV10": 3.0, "PBEsol": 3.0, "rev-vdW-DF2": 3.0, "HSE06+D3(BJ)": 3.0}, "clean_slab_in_r²SCAN+rVV10": {"band_edges_from_the_vacuum_on_a_3x3_mesh_through_Gamma_eV": [-7.12, -5.16]}, "other_runs": "Those of the lone adatom, the clean slab and the other references are in this pair's record of two atoms, and each smaller cluster's in its own.", "notes_on_the_results": {"doubts": ["The program questioned the state or energy of the lone adatom in HSE06+D3(BJ) (excitonic_instability)."]}, "run_times": ["relaxations with a learned potential, and not DFT, 5 runs (53 atoms): 1 to 26 s each on one shared H100.", "search for a cluster's structures on the learned potential PET-MAD-S v1.6.0 (53 atoms): 242 s on 8 vCPUs (AMD EPYC).", "search for a cluster's structures on the learned potential PET-OMat-S v1.0.0 (53 atoms): 670 s on 8 vCPUs (AMD EPYC).", "r²SCAN+rVV10 points of a first look at a cluster, in the DFT code, 10 runs (53 atoms): 11 to 17 s each on one H100.", "r²SCAN+rVV10 points of a first look at a cluster (first steps chosen on PET-MAD-S v1.6.0, corrected to them), in the DFT code, 4 runs (53 atoms): 18 to 39 s each on one H100.", "r²SCAN+rVV10 points of a first look at a cluster (first steps chosen on PET-OMat-S v1.0.0, corrected to them), in the DFT code, 6 runs (53 atoms): 16 to 30 s each on one H100.", "r²SCAN+rVV10 points that relax a cluster (first steps chosen on PET-OMat-S v1.0.0, corrected to them), in the DFT code, 2 runs (53 atoms): 15 to 28 s each on one H100.", "r²SCAN+rVV10 points that relax a cluster, in the DFT code, 3 runs (53 atoms): 11 to 14 s each on one H100.", "r²SCAN+rVV10 points that relax a cluster (first steps chosen on PET-MAD-S v1.6.0, corrected to them), in the DFT code (53 atoms): 16 s on one H100.", "r²SCAN+rVV10 points that relax a cluster, with the search for lower states (first steps chosen on PET-OMat-S v1.0.0, corrected to them), in the DFT code (53 atoms): 32 s on one H100.", "r²SCAN+rVV10 points that relax a cluster, with the search for lower states, in the DFT code, 2 runs (53 atoms): 17 to 43 s each on one H100.", "r²SCAN+rVV10 points that relax a cluster, with the search for lower states (first steps chosen on PET-MAD-S v1.6.0, corrected to them), in the DFT code (53 atoms): 27 s on one H100.", "search for a cluster's structures at the lone adatom's depth, on the learned potential PET-MAD-S v1.6.0 (53 atoms): 122 s on 16 vCPUs (AMD EPYC).", "search for a cluster's structures at the lone adatom's depth, on the learned potential PET-OMat-S v1.0.0 (53 atoms): 120 s on 16 vCPUs (AMD EPYC).", "PBEsol points that relax a cluster, with the search for lower states (first steps chosen on PET-OMat-S v1.0.0, corrected to them), in the DFT code (53 atoms): 36 s on one H100.", "rev-vdW-DF2 points that relax a cluster, with the search for lower states (first steps chosen on PET-OMat-S v1.0.0, corrected to them), in the DFT code (53 atoms): 35 s on one H100.", "r²SCAN+rVV10 single points of a cluster lifted off its slab, with the search for lower states, in the DFT code, 2 runs (5 atoms): 12 s each on one H100.", "PBEsol points that relax a cluster, with the search for lower states (first steps chosen on PET-MAD-S v1.6.0, corrected to them), in the DFT code (53 atoms): 21 s on one H100.", "rev-vdW-DF2 points that relax a cluster, with the search for lower states (first steps chosen on PET-MAD-S v1.6.0, corrected to them), in the DFT code (53 atoms): 45 s on one H100."]}